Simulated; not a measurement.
{"formula": "CeNiP2", "space_group": "I-4m2", "property": "plasma frequency and Fermi velocity", "method": {"name": "r²SCAN", "program": "The DFT code and BoltzTraP2 26.3.1", "known_error": "In our tests on 28 metals, its plasma frequencies missed the measured ones by 13% in the median and were mostly too high, most of all in the magnets Fe and FeSn, at 1.7 and 2.6 times the measured."}, "notes": ["BoltzTraP2 interpolated the bands from 1724 irreducible k-points. The sums over the Fermi surface are at 300 K, without spin–orbit coupling. The plasma frequency is Drude's, unscreened. All electrons are taken to have one mean free path λ, which isn't calculated. Correlations that make electrons heavier are left out.", "Where Ce's 4f states lie at the Fermi level, their correlation can make the real velocity and plasma frequency far lower.", "The remaining notes are on the crystal's structure and ground state.", "r²SCAN leaves the 4f electron of trivalent Ce at the Fermi level, which can make an insulator a metal. A partly filled 4f shell has several states in r²SCAN, and a calculation can end in one that is up to 0.1 eV per atom above the lowest."], "caution": "The crystal's structure or ground state is in some doubt; see the notes after the results.", "structure": {"cell": {"a": 3.918, "c": 8.917}, "sites": [["Ce", "2a", 0, 0, 0], ["Ni", "2c", 0, 0.5, 0.25], ["P", "4e", 0, 0, 0.3736]], "relaxed_in": "r²SCAN", "starting_structure": "a guess, made by putting other elements into another crystal's structure, and relaxing or resizing it with learned potentials"}, "values": {"plasma_frequency_eV": 2.14, "rms_fermi_velocity_1e5_m_per_s": 2.46, "resistivity_times_mean_free_path_1e-16_ohm_m2": 27.8, "lowest_plasma_frequency_eV": 1.98, "highest_plasma_frequency_eV": 2.21, "resistivity_times_mean_free_path_along_best_axis_1e-16_ohm_m2": 25.9, "resistivity_times_mean_free_path_along_worst_axis_1e-16_ohm_m2": 32.5}, "ground_state": {"method": "r²SCAN", "program": "dft", "energy_above_hull_meV_per_atom": 0, "magnetic_order": "none"}, "notes_on_the_results": {"notes": ["The plasma frequency is 2.21 eV in the ab plane and 1.98 along c, with a root mean square of 2.14. On their own k-mesh, these sums have 0.50 states per eV and atom at the Fermi level.", "The resistivity times λ is 25.9 × 10⁻¹⁶ Ω m² in the ab plane and 32.5 along c, with a harmonic mean of 27.8.", "The remaining notes are on the crystal's structure and ground state.", "Learned potentials relaxed some other structures of this formula and put them higher, and DFT didn't calculate them, so one may still be lower."]}, "run_times": {"this_property": ["r²SCAN single point with band energies, 6 runs (4 atoms, 600 k-points): from 19 s (bands at 114 k-points) to 33 s (bands at 725 k-points) on 4 vCPUs (Intel Xeon), summing to 2.7 min.", "r²SCAN single point with band energies (4 atoms, 600 k-points, bands at 1,724 k-points): 6 s on 16 vCPUs (AMD EPYC).", "BoltzTraP2, band interpolation and Boltzmann transport, 4 runs (4 atoms, 7 bands): from 6 s (114 irreducible k-points) to 23 s (1,724 irreducible k-points) on 4 vCPUs, summing to 45 s.", "Together these used 15 vCPU-minutes."]}}